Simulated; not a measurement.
{"material": "I-42m Cu₂CdSnTe₄(001) on Fm-3m LaP(100)", "family": "junctions of semiconductors and insulators", "design": {"substrate": "LaP", "film": "Cu2CdSnTe4", "fit": 1}, "method": "One abrupt interface between two stoichiometric slabs in vacuum, at 0 K, with the film strained to the substrate. Indices are on the axes of each space group's standard setting. Each crystal was relaxed beforehand in r²SCAN+rVV10 in VASP. The learned potential PET-MAD ranked its faces and endings, and with D3 chose the arrangement, and but for magnetic metals and some other magnets set the film's thinning and inner displacements and each slab's far face, which DFT holds as they are. r²SCAN+rVV10 in our DFT code (PAW, 480 eV, dipole correction) relaxed up to 6 Å on each side of the interface, and the same atoms of each slab alone, for up to three pairs of endings. The values are those of the pair with the highest work of separation less the cost of its two cuts, which is the potential's less what the bare slabs gain in DFT. Band edges are those of the unstrained bulk crystals in HSE06, plus any spin–orbit shift from r²SCAN in VASP, lined up by the atoms' potentials in each slab's middle, and followed to the interface along any field there.", "check_against_measurements": {"summary": "The valence offsets were compared with published measurements on 103 pairs, whatever face was measured, and the conduction offsets on 40, many of them derived from measured gaps. They were 0.91 and 0.93 eV off (root mean square). Half of the valence offsets were within 0.38 eV, but 19 missed by over 1 eV, and the worst by 3.9 eV. Sorted afterwards, those with a face that is said to be made neutral by a partly filled plane, or with a warning of a field, did no better than predicting no change, and those with a gap of over 6 eV were about 1.2 eV off. The work and the dipole are unchecked. About a fifth of the library was added after this comparison: most of its magnets, ordered alloys and semimetals, every crystal of over 24 atoms, and those with Pr, Nd or a noble gas.", "properties": {"valence offset": {"bar": "missed, with a mean error in a change of 0.92 eV, against a bar of 0.35 and 1.76 for predicting no change", "least_change_taken_as_resolved": "0.95 eV"}, "conduction offset": {"bar": "missed, with a mean error in a change of 0.70 eV, against a bar of 0.35 and 1.42 for predicting no change", "least_change_taken_as_resolved": "0.95 eV"}}}, "warnings": ["Spin–orbit coupling may close or invert Cu₂CdSnTe₄'s gap, which these edges don't allow for, so they may be out by a few tenths of an eV.", "Nothing tests how far the two crystals would react in time, or whether this interface could be grown. Other faces, endings or oxygen contents can give very different values."], "caution": "Some of these results are doubtful; see the notes after them.", "substrate": {"formula": "LaP", "space_group": "Fm-3m", "lattice_lengths_A": [6.05, 6.05, 6.05], "face": "(100)", "cells_in_the_ending": 1, "outer_planes_before_relaxing": "LaP, LaP at 3.0 Å", "on_the_relaxed_bare_face": "each element's outermost atom lies at a depth of 0.0 Å for P and 0.0 Å for La", "hse06_gap_eV": 0.07, "r2scan_rvv10_gap_without_spin_orbit_coupling_eV": 0.05, "spin_orbit_coupling_included": true, "bare_ionisation_energy_eV": 3.99, "bare_electron_affinity_eV": 3.92}, "film": {"formula": "Cu2CdSnTe4", "space_group": "I-42m", "lattice_lengths_A": [6.214, 6.214, 12.35], "face": "(001)", "cells_in_the_ending": 1, "outer_planes_before_relaxing": "Cu, Te₂ at 1.3 Å (the cut goes through a plane of Cu₂, and leaves it partly filled, with Cu)", "on_the_relaxed_bare_face": "each element's outermost atom lies at a depth of 0.0 Å for Te, 0.0 Å for Cu, 1.7 Å for Cd and 1.8 Å for Sn", "note": "The lattice lengths are the unstrained crystal's, and the bare levels the strained film's.", "hse06_gap_eV": 0.51, "r2scan_rvv10_gap_without_spin_orbit_coupling_eV": 0.17, "spin_orbit_coupling_included": true, "bare_ionisation_energy_eV": 4.82, "bare_electron_affinity_eV": 4.3}, "fit": "1 cell of Cu₂CdSnTe₄(001) on 2 of LaP(100), with [100] along [001], in 36.6 Å² and 64 atoms; the film is strained by −2.6% and −2.6% in the plane and +3.5% along its normal", "values": {"valence_offset_eV": -0.16, "conduction_offset_eV": 0.28, "work_of_separation_J_per_m2": 0.9, "shortest_distance_across_A": 2.24, "interface_dipole_eV": 0.66, "alignment": "straddling (type I), with the lower conduction edge in LaP and the higher valence edge in LaP"}, "standard_errors": {}, "definitions": {"valence_offset_eV": "The film's valence edge less the substrate's.", "conduction_offset_eV": "The film's conduction edge less the substrate's.", "work_of_separation_J_per_m2": "The energy to part the interface into two relaxed slabs, with the film still strained.", "shortest_distance_across_A": "The shortest distance between an atom of the substrate and one of the film.", "interface_dipole_eV": "How far joining raises the film's levels against the substrate's, from where a common vacuum level puts them."}, "search": ["the learned potential PET-MAD, with D3's dispersion, relaxed 32 placings, and has a work of separation of 0.97 J/m² for this one", "LaP ends, before relaxing and in one cell of its face, in LaP, LaP at 3.0 Å", "Cu₂CdSnTe₄ ends, before relaxing and in one cell of its face, in Cu, Te₂ at 1.3 Å (the cut goes through a plane of Cu₂, and leaves it partly filled, with Cu)"], "other_endings": [], "bonding": "shortest distance across 2.24 Å (Cu–P, the film's atom first); contacts within 1.17 times their covalent radii and 0.7 Å of both atoms' shortest: Cu–P 2.7 per nm² at 2.24 Å, Te–La 5.5 per nm² at 3.35–3.39 Å", "structure": {"cell_A": [[4.278, 4.278, 0.0], [-4.278, 4.278, 0.0], [0.0, 0.0, 60.48]], "symbols": "La P La P La P La P La P La P La P La P La P La P La P La P La P La P La P La P Cu Te Te Cd Sn Te Te Cu Cu Te Te Cd Sn Te Te Cu Cu Te Te Cd Sn Te Te Cu Cu Te Te Cd Sn Te Te Cu", "substrate_atoms": 32, "positions_from_the_learned_potential_A": [[2.14, 2.15, 6.79], [-0.0, 0.01, 6.74], [0.0, 0.01, 9.74], [2.13, 2.14, 9.7], [2.14, 2.14, 12.72], [0.0, 0.0, 12.72], [0.0, 0.0, 15.74], [2.14, 2.14, 15.74], [2.14, 2.14, 18.77], [0.0, 0.0, 18.77], [0.0, 0.0, 21.79], [2.14, 2.14, 21.79], [2.13, 2.13, 24.77], [0.0, 8.54, 24.81], [0.0, 8.52, 27.8], [2.1, 2.15, 27.69], [-2.14, 2.15, 6.79], [-0.0, 4.29, 6.74], [0.0, 4.29, 9.74], [2.13, 6.42, 9.7], [-2.14, 2.14, 12.72], [0.0, 4.28, 12.72], [0.0, 4.28, 15.74], [-2.14, 2.14, 15.74], [-2.14, 2.14, 18.77], [0.0, 4.28, 18.77], [0.0, 4.28, 21.79], [-2.14, 2.14, 21.79], [2.14, 6.4, 24.79], [-0.0, 4.27, 24.79], [-0.03, 4.28, 27.75], [2.17, 6.37, 27.71], [0.77, 6.41, 53.71], [-1.1, 2.06, 53.73], [-1.64, 6.48, 53.74], [-1.38, 4.27, 52.0], [2.9, 4.27, 51.9], [-3.5, 4.27, 50.13], [0.75, 4.29, 50.13], [0.76, 2.14, 48.74], [0.76, 6.42, 48.75], [-1.38, 6.4, 47.35], [-1.38, 2.14, 47.35], [2.91, 4.28, 45.55], [-1.37, 4.27, 45.55], [0.76, 4.28, 43.74], [-3.5, 4.27, 43.74], [0.76, 6.42, 42.35], [0.76, 2.14, 42.35], [-1.38, 2.12, 40.95], [-1.38, 6.42, 40.96], [-1.37, 4.28, 39.15], [2.91, 4.27, 39.15], [-3.52, 4.28, 37.35], [0.78, 4.27, 37.35], [0.76, 2.14, 35.95], [0.76, 6.42, 35.96], [-1.38, 6.39, 34.54], [-1.38, 2.16, 34.59], [2.97, 4.29, 32.79], [-1.25, 4.24, 32.75], [0.86, 4.52, 30.93], [-3.44, 4.36, 31.03], [1.37, 2.27, 29.8]], "relaxed_positions_A": [[2.14, 2.15, 6.79], [-0.0, 0.01, 6.74], [0.0, 0.01, 9.74], [2.13, 2.14, 9.7], [2.14, 2.14, 12.72], [0.0, 0.0, 12.72], [0.0, 0.0, 15.74], [2.14, 2.14, 15.74], [2.14, 2.14, 18.77], [0.0, 0.0, 18.77], [0.0, 0.0, 21.79], [2.14, 2.14, 21.79], [2.12, 2.14, 24.8], [-0.01, 8.54, 24.83], [-0.01, 8.54, 27.82], [2.11, 2.15, 27.76], [-2.14, 2.15, 6.79], [-0.0, 4.29, 6.74], [0.0, 4.29, 9.74], [2.13, 6.42, 9.7], [-2.14, 2.14, 12.72], [0.0, 4.28, 12.72], [0.0, 4.28, 15.74], [-2.14, 2.14, 15.74], [-2.14, 2.14, 18.77], [0.0, 4.28, 18.77], [0.0, 4.28, 21.79], [-2.14, 2.14, 21.79], [2.12, 6.41, 24.81], [-0.02, 4.28, 24.81], [-0.03, 4.28, 27.78], [2.16, 6.38, 27.75], [0.78, 6.43, 53.75], [-1.09, 2.08, 53.77], [-1.63, 6.5, 53.78], [-1.36, 4.29, 52.04], [2.91, 4.29, 51.94], [-3.49, 4.29, 50.17], [0.76, 4.31, 50.17], [0.77, 2.16, 48.78], [0.77, 6.44, 48.78], [-1.37, 6.42, 47.39], [-1.37, 2.16, 47.39], [2.92, 4.3, 45.58], [-1.36, 4.29, 45.58], [0.77, 4.3, 43.78], [-3.49, 4.29, 43.78], [0.77, 6.44, 42.39], [0.77, 2.16, 42.39], [-1.37, 2.14, 40.99], [-1.37, 6.44, 40.99], [-1.36, 4.3, 39.19], [2.92, 4.29, 39.19], [-3.51, 4.3, 37.39], [0.79, 4.29, 37.39], [0.77, 2.16, 35.99], [0.77, 6.44, 35.99], [-1.36, 6.4, 34.59], [-1.37, 2.17, 34.64], [3.01, 4.3, 32.84], [-1.23, 4.25, 32.8], [0.88, 4.53, 30.99], [-3.4, 4.35, 31.08], [1.45, 2.29, 29.9]], "largest_force_eV_per_A": 0.025}, "notes_on_the_results": {"known_limit": "Our DFT code often warns that a k-mesh, which is shifted off Γ, lacks the crystal's symmetry. For 107 bulk crystals with that warning, the HSE06 gaps were within 0.1 eV of VASP's. Its effect on the slabs is untested. ", "warnings": ["r²SCAN all but closes LaP's gap, so its edges are less sure.", "Cu₂CdSnTe₄'s bare levels, and so the dipole, are those of its partly filled plane, and may be far from a real surface's. So may the line-up, where the crystals hardly bond.", "Alone, the slab of Cu₂CdSnTe₄ has rearranged, moving an atom of Cu by 1.4 Å. Its bare levels are that slab's, and the work is measured against it."]}, "run_times": ["structure search with the learned potential PET-MAD and D3 (64 atoms): 90 s on 16 vCPUs (AMD EPYC).", "r²SCAN+rVV10 potentials and edges of a bulk crystal in our DFT code, 2 runs (2 to 8 atoms): 5 to 8 s each on 16 vCPUs (AMD EPYC).", "HSE06 band edges of a bulk crystal in our DFT code, 2 runs (2 to 8 atoms): 6 to 22 s each on 16 vCPUs (AMD EPYC, Intel Xeon).", "r²SCAN+rVV10 relaxation of a slab in our DFT code, 3 runs (32 to 64 atoms): 64 to 662 s each on 16 vCPUs (AMD EPYC, Intel Xeon).", "r²SCAN+rVV10 single point of a slab in our DFT code, 3 runs (32 to 64 atoms): 17 to 123 s each on 16 vCPUs (AMD EPYC, Intel Xeon)."]}